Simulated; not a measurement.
{"reaction": "CuI + Al(N(CH3)2)3 → Cu(N(CH3)2) + Al(N(CH3)2)2I", "what": "Exchange of ligands in the gas: I on Cu changes places with N(CH3)2 on the Al of Al(N(CH3)2)3.", "about": "One reaction of two uncharged molecules in the gas. The first is a precursor for atomic layer or chemical vapour deposition, a fragment of one or the product of its earlier exchanges, and the other a co-reactant, etchant, by-product or radical that it may meet. Such reactions run where doses overlap, and are only analogues of those on a surface. The reaction was listed by rule, so the same pair may react faster in another way, and its molecules may never have been made. Each is taken as a monomer, though some, such as BH3 and many of Al's, dimerise. Formulas show which atoms are joined, and no multiple bonds.", "method": {"program": "PySCF 2.15.1, in Gaussian basis sets with density fitting. Elements beyond Kr have scalar-relativistic core potentials, and lighter ones no relativity.", "search": "The learned potential OrbMol-v2 searched each molecule's shapes, conformers and spins. It sought the path from random guesses with the bonds half made, and by drawing the free molecules together, and followed each saddle down on both sides. Isomers of one complex are taken to interconvert freely.", "structures": "The lowest few forms of each molecule and the lowest path's saddles were relaxed in ωB97X-D3(BJ), in def2-TZVP with def2-SVP on C and H. So were that path's intermediates, and the reactants' complex and the deepest one where the potential binds them by over 34 kJ/mol, in one whole spin. That functional also gave the harmonic vibrations (by finite differences), the dipoles, the Mayer bond orders and the Hirshfeld charges, whose free atoms are spherical, spin-restricted Hartree–Fock ones.", "energies": "Single points on those structures in def2-TZVPD, with no counterpoise correction. ωB97M-V is the main method, and each molecule has the spin that is lowest in it. Open shells are unrestricted, and so is a singlet saddle, pair's complex or molecule with a partly filled d shell, where ωB97X-D3(BJ) finds that lower. Those states were tested for stability only in that functional, from which the others start. The d⁰ molecules of Cr, Ru and Os were tested too, unless a doubt says otherwise, but are taken as open shells only where all four functionals prefer that by 8 kJ/mol or more, since exact exchange favours it. Other singlet molecules are restricted and untested. r²SCAN has no exact exchange, and usually puts barriers too low. Spin–orbit coupling is left out, but for the levels of free O, OH and halogen atoms, which are from separate first-order PBE0 runs in our DFT code.", "thermal_terms": "Ideal gases at 1 bar, of rigid rotors with unscaled harmonic vibrations, each in one conformer. The entropy of modes under about 100 cm⁻¹ is damped by Grimme's formula. All the methods share these terms.", "rates": "Transition-state theory from the free reactants over each saddle, with Eckart's tunnelling. That is in series with their meeting, as hard spheres 5 Å across, and with the products' parting, by detailed balance with such a meeting (or for a single product, with its falling apart at kT/h). They're forward rates, in the limit of high pressure, with any complex in a steady state. An error of 10 kJ/mol changes one eightfold at 300 °C. The shared entropies' error can be tenfold too, and isn't in the spread."}, "known_errors": ["Against measurements on small molecules, ωB97M-V missed three of our five marks. Its reaction enthalpies are off by 7 kJ/mol on average (8%) in 27 cases with no transition metal, which passed, and by 20 (24%) in 14 with one, which missed. Its 16 rates of abstraction are off threefold on average, which passed. Its 12 other rates are off twentyfold, and their changes between like cases by 106%, which missed. The worst are its only two of transition metals: Ti(NMe2)4 with NH3 is ten million times too slow, for no known reason, and Fe(CO)4 with H2, which changes spin, 20,000 times too fast. Its 20 activation energies are off by 7 kJ/mol (42%), which missed. In that order CCSD(T), which lacks that Ti case, is off by 6%, 16%, elevenfold, eightfold and 21%. Four more cases have no calculated rate. Nearly all the rates are of silanes and germanes, and none is of Mo, W, Ru, Rh or Ir, nor of an exchange between centres, a silylation, an addition to an oxo or a transfer of O.", "In 47 random cases with a rate, most of them small, a separate search from other random starts gave one over ten times higher in 1 (2%), by 300,000 times, and over ten times lower in 2.", "DFT refines only the potential's lowest saddle for a stage, unless that fails. "], "molecules": {"CuI": {"spin": "singlet", "reacting_bonds": ["Cu–I 2.37 Å, order 1.04"], "charges_e": ["Cu +0.36"], "dipole_D": 5.15, "symmetry_number": 1}, "Al(N(CH3)2)3": {"spin": "singlet", "reacting_bonds": ["Al–N 1.78 Å, order 1.11"], "charges_e": ["Al +0.58"], "dipole_D": 0.0, "symmetry_number": 6}, "Cu(N(CH3)2)": {"spin": "singlet", "reacting_bonds": ["Cu–N 1.83 Å, order 0.94"], "charges_e": ["Cu +0.36"], "dipole_D": 3.36, "symmetry_number": 1}, "Al(N(CH3)2)2I": {"spin": "singlet", "reacting_bonds": ["Al–I 2.46 Å, order 1.13"], "charges_e": ["Al +0.52"], "dipole_D": 2.3, "symmetry_number": 2}}, "reaction_enthalpy_at_298_K_kJ_mol": {"ωB97M-V": 125.8, "PW6B95-D3(BJ)": 122.7, "PBE0-D3(BJ)": 116.6, "r²SCAN-D4": 102.0, "range": "23.8 kJ/mol, 20% of their mean size", "signs": "agree"}, "of_which_zero_point_kJ_mol": -2.9, "reaction_entropy_at_298_K_J_mol_K": 33.4, "ωB97M-V_reaction_free_energy_at_1_bar_kJ_mol": {"100 °C": 113.2, "200 °C": 109.7, "300 °C": 106.2, "400 °C": 102.8}, "paths": [{"whole_spin": "singlet", "tries": 88, "path": "The lowest found. A lower one may exist.", "stages": [{"no_barrier": "On the potential the free products can fall together into the reactants' complex with no barrier. ωB97X-D3(BJ) single points at 25 places on that approach, from +5 to -311 kJ/mol over those molecules in their lowest spins, show none over 4 kJ/mol, though one between two of them wouldn't show, and that functional and basis tend to bind more than ωB97M-V does."}], "lowest_complexes_found": [{"what": "the reactants' complex", "enthalpy_over_the_free_reactants_at_298_K_kJ_mol": {"ωB97M-V": -149.5, "PW6B95-D3(BJ)": -149.4, "PBE0-D3(BJ)": -156.9, "r²SCAN-D4": -182.1, "range": "32.7 kJ/mol, 21% of their mean size", "signs": "agree"}, "entropy_at_298_K_J_mol_K": -150.3, "parting": ["Cu–I 2.38 Å, order 1.07", "Al–N 1.86 Å, order 0.76"], "forming": ["Cu–N 1.96 Å, order 0.52", "Al–I 4.39 Å, order 0.03"], "other_bonds_between_the_two": ["Cu–Al 2.58 Å, order 0.12"], "charge_on_the_first_reactants_atoms_e": -0.13}]}], "rates": {"no_saddle": "The methods enter only by the reaction's free energy, so their agreement says nothing of the rate's error.", "°C": [100, 200, 300, 400], "log10_rate_constant_cm3_per_molecule_and_s": {"ωB97M-V": [-25.4, -21.7, -19.2, -17.4], "PW6B95-D3(BJ)": [-25.0, -21.3, -18.9, -17.2], "PBE0-D3(BJ)": [-24.2, -20.6, -18.3, -16.7], "r²SCAN-D4": [-22.1, -19.0, -17.0, -15.6], "range": [3.3, 2.7, 2.2, 1.8]}, "ωB97M-V_log10_chance_per_collision": [-15.8, -12.1, -9.6, -7.9], "ωB97M-V_limited_at_300_°C_by": "the products' parting, so this is only a ceiling, and the need to line up can make the real rate far lower"}, "doubts": ["Some of these results are doubtful; see the notes after them."], "notes_on_the_results": {"doubts": ["At 100 °C and 1 bar a complex's free energy in ωB97M-V is 93 kJ/mol under both the free reactants' and the products'. So once collisions have cooled it the pair can be held there, and the products may come far more slowly than this rate, which counts only free reactants."]}, "run_times": ["search over shapes, conformers and spins, with the learned potential OrbMol-v2, 3 runs (2 to 20 atoms): 12 to 65 s each on 4 vCPUs (AMD EPYC).", "ωB97X-D3(BJ) relaxations and vibrations, and single points in four functionals, in PySCF, 2 runs (2 to 28 atoms): 67 to 1,302 s each on 16 vCPUs (AMD EPYC).", "search over shapes, conformers and spins, with the learned potential OrbMol-v2 (28 atoms): 123 s on 16 vCPUs (AMD EPYC).", "ωB97X-D3(BJ) relaxations and vibrations, and single points in four functionals, in PySCF, 2 runs (10 to 20 atoms): 238 to 1,324 s each on 8 vCPUs (AMD EPYC).", "search for a reaction's path, with the learned potential OrbMol-v2 (30 atoms): 920 s on 16 vCPUs (Intel Xeon).", "ωB97X-D3(BJ) single points along a path, in PySCF (30 atoms): 2,202 s on 16 vCPUs (AMD EPYC).", "ωB97X-D3(BJ) relaxation of a complex, its vibrations, and single points in four functionals, in PySCF (30 atoms): 5,518 s on 16 vCPUs (AMD EPYC)."]}